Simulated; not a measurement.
{"formula": "Rb3MoN3", "space_group": "Cmcm", "property": "band gap", "method": {"name": "HSE06, without phonons or spin–orbit coupling, but for the values that name the coupling", "program": "dft", "known_error": "In our tests on 150 semiconductors to which it gave 1 to 4 eV, HSE06 missed the measured gap by 0.3 eV on average, and was up to about 1 eV too narrow in ionic ones."}, "notes": ["Coordinates of k are in the reciprocal axes of the conventional cell."], "structure": {"cell": {"a": 12.588, "b": 7.37, "c": 6.566}, "sites": [["Rb", "4c", 0, 0.3629, 0.25], ["Rb", "8e", 0.2361, 0, 0], ["Mo", "4c", 0, 0.8557, 0.25], ["N", "4a", 0, 0, 0], ["N", "8g", 0.1175, 0.7145, 0.25]], "relaxed_in": "r²SCAN", "starting_structure": "a guess, made by putting other elements into another crystal's structure, and relaxing or resizing it with learned potentials"}, "values": {"band_gap_eV": 2.17, "gap_type": "indirect", "valence_top_at": "zone-boundary point k = (0.5, 0.5, 0)", "conduction_bottom_at": "Γ", "least_direct_gap_eV": 2.22, "least_direct_gap_at": "Γ", "band_gap_with_spin_orbit_eV": 2.17}, "ground_state": {"method": "r²SCAN", "program": "dft", "energy_above_hull_meV_per_atom": 0, "band_gap_eV": 1.6, "magnetic_order": "none"}, "notes_on_the_results": {"notes": ["Spin–orbit coupling doesn't change the gap in r²SCAN on this structure, and so is taken not to change HSE06's."]}, "run_times": {"this_property": ["HSE06 single point with band energies (14 atoms, 36 k-points, bands at 5 k-points): 28 s on 16 vCPUs (Intel Xeon).", "r²SCAN+SOC single point with band energies (14 atoms, 36 k-points, with a search for the band edges over many further k-points): 17 s on 16 vCPUs (Intel Xeon).", "Together these used 12 vCPU-minutes.", "Of these, the runs added for a study of the band edges with spin–orbit coupling (methods run: r²SCAN+SOC) used 4.5 vCPU-minutes.", "A calculation may also rest on runs that weren't added for it."]}}